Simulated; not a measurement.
{"series": "Core-level shifts of the host's atoms around a guest on a site of Si next to an interstitial N in 4H-SiC", "what_changes": "the guest and the charge, and with them at times the shape or the kind of site", "about": "These values are gathered from the members' own records, and the series may have further members that aren't given here. A pair of members is compared in the methods that have both. The methods disagree on it if two put it in opposite orders, each by more than any stated margin, and it's otherwise too close to tell if one is within that margin. Signs are counted likewise. A percentage is null where the mean size is within the margin. Agreement between methods doesn't show that they're right.", "quantities": [{"quantity": "the C 1s shift of any C that is bonded to H, or else of the defect's own C, or else of the one whose bonds it changes most, or if our count of bonds finds none, of the one within 5.5 Å that has the largest initial-state shift, against its own site in the perfect crystal (or, if it's on none, the mean of the sites), in eV", "methods_and_checks": ["Each is a ΔSCF shift in VASP, with a whole core hole, on r²SCAN's structure in a cell of 160 sites, and is positive for a higher binding energy. A small v is a vacancy. This method missed its lab check: r²SCAN's shifts of hosts' atoms were a mean 56% off those measured for the same bonds at surfaces, at interfaces and in films, mostly too large at charged defects and too small at neutral ones, and its shifts of guests were 89% off. That of Si–H in silicon had the wrong sign, and no metal's line was checked."], "members": [{"member": "As_Si–N_i(0)", "note": "The C is on or near a site of its own, 1.4 Å from the nearest part of the defect, and has 1 N at 1.42 Å, 2 Si at 1.85 to 1.86 Å and 1 As at 1.88 Å. The site of Si that holds As is of kind 2 of 2, which has 4 C at 1.89 to 1.90 Å in the perfect crystal. Another C's initial-state shift in r²SCAN is the other way, -0.68 eV against this one's +0.83.", "r²SCAN": 0.83, "HSE06": 0.81, "PBEsol": 0.82}, {"member": "P_Si–N_i(0)", "note": "The C is on or near a site of its own, 1.4 Å from the nearest part of the defect, and has 1 N at 1.42 Å and 3 Si at 1.84 to 1.85 Å. The site of Si that holds P is of kind 2 of 2, which has 4 C at 1.89 to 1.90 Å in the perfect crystal. Another C's initial-state shift in r²SCAN is the other way, -0.32 eV against this one's +0.20.", "r²SCAN": 0.35, "HSE06": 0.31, "PBEsol": 0.37}, {"member": "Ti_Si–N_i(-1)", "note": "The C is on or near a site of its own, 1.4 Å from the nearest part of the defect, and has 1 N at 1.38 Å, 2 Si at 1.79 Å and 1 Ti at 2.06 Å. The site of Si that holds Ti is of kind 1 of 2, which has 4 C at 1.88 to 1.89 Å in the perfect crystal. The site of C that holds C and N is of kind 1 of 2, which has 4 Si at 1.88 to 1.90 Å in the perfect crystal.", "r²SCAN": -0.95, "HSE06": -0.97, "PBEsol": -0.86}], "agreement": {"margin": 0.1, "all methods": {"on_each_member's_sign": {"agree": 3, "disagree": 0}, "on_each_pair's_order": {"agree": 3, "disagree": 0}}, "HSE06 against r²SCAN": {"on_each_member's_sign": {"agree": 3, "disagree": 0}, "on_each_pair's_order": {"agree": 3, "disagree": 0}, "mean_difference": -0.0267, "mean_absolute_difference_as_percent_of_the_mean_size": 3.8, "mean_absolute_difference_in_changes_between_members_as_percent_of_their_mean_size": 1.1}, "PBEsol against r²SCAN": {"on_each_member's_sign": {"agree": 3, "disagree": 0}, "on_each_pair's_order": {"agree": 3, "disagree": 0}, "mean_difference": 0.0333, "mean_absolute_difference_as_percent_of_the_mean_size": 5.6, "mean_absolute_difference_in_changes_between_members_as_percent_of_their_mean_size": 5.6}}}]}